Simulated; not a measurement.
{"material": "Pna2₁ MgGeN₂(100) on P-3m1 ZrS₂(0001)", "family": "junctions of semiconductors and insulators", "design": {"substrate": "ZrS2", "film": "MgGeN2", "fit": 1}, "method": "One abrupt interface between two stoichiometric slabs in vacuum, at 0 K, with the film strained to the substrate. Indices are on the axes of each space group's standard setting. Each crystal was relaxed beforehand in r²SCAN+rVV10 in VASP. The learned potential PET-MAD ranked its faces and endings, and with D3 chose the arrangement, and but for magnetic metals and some other magnets set the film's thinning and inner displacements and each slab's far face, which DFT holds as they are. r²SCAN+rVV10 in our DFT code (PAW, 480 eV, dipole correction) relaxed up to 6 Å on each side of the interface, and the same atoms of each slab alone, for up to three pairs of endings. The values are those of the pair with the highest work of separation less the cost of its two cuts, which is the potential's less what the bare slabs gain in DFT. Band edges are those of the unstrained bulk crystals in HSE06, plus any spin–orbit shift from r²SCAN in VASP, lined up by the atoms' potentials in each slab's middle, and followed to the interface along any field there.", "check_against_measurements": {"summary": "The valence offsets were compared with published measurements on 103 pairs, whatever face was measured, and the conduction offsets on 40, many of them derived from measured gaps. They were 0.91 and 0.93 eV off (root mean square). Half of the valence offsets were within 0.38 eV, but 19 missed by over 1 eV, and the worst by 3.9 eV. Sorted afterwards, those with a face that is said to be made neutral by a partly filled plane, or with a warning of a field, did no better than predicting no change, and those with a gap of over 6 eV were about 1.2 eV off. The work and the dipole are unchecked. About a fifth of the library was added after this comparison: most of its magnets, ordered alloys and semimetals, every crystal of over 24 atoms, and those with Pr, Nd or a noble gas.", "properties": {"valence offset": {"bar": "missed, with a mean error in a change of 0.92 eV, against a bar of 0.35 and 1.76 for predicting no change", "least_change_taken_as_resolved": "0.95 eV"}, "conduction offset": {"bar": "missed, with a mean error in a change of 0.70 eV, against a bar of 0.35 and 1.42 for predicting no change", "least_change_taken_as_resolved": "0.95 eV"}}}, "warnings": ["Nothing tests how far the two crystals would react in time, or whether this interface could be grown. Other faces, endings or oxygen contents can give very different values."], "substrate": {"formula": "ZrS2", "space_group": "P-3m1", "lattice_lengths_A": [3.678, 3.678, 5.856], "face": "(0001)", "cells_in_the_ending": 1, "outer_planes_before_relaxing": "S, Zr at 1.4 Å, S at 2.9 Å", "on_the_relaxed_bare_face": "each element's outermost atom lies at a depth of 0.0 Å for S and 1.4 Å for Zr", "hse06_gap_eV": 1.67, "r2scan_rvv10_gap_without_spin_orbit_coupling_eV": 1.17, "spin_orbit_coupling_included": true, "bare_ionisation_energy_eV": 6.84, "bare_electron_affinity_eV": 5.17}, "film": {"formula": "MgGeN2", "space_group": "Pna2_1", "lattice_lengths_A": [5.491, 6.593, 5.162], "face": "(100)", "cells_in_the_ending": 1, "outer_planes_before_relaxing": "MgGeN₂, MgGeN₂ at 1.0 Å, MgGeN₂ at 2.9 Å", "on_the_relaxed_bare_face": "each element's outermost atom lies at a depth of 0.0 Å for N, 0.1 Å for Mg and 0.6 Å for Ge", "note": "The lattice lengths are the unstrained crystal's, and the bare levels the strained film's.", "hse06_gap_eV": 4.17, "r2scan_rvv10_gap_without_spin_orbit_coupling_eV": 3.33, "spin_orbit_coupling_included": true, "bare_ionisation_energy_eV": 6.28, "bare_electron_affinity_eV": 2.11}, "fit": "3 cells of MgGeN₂(100) on 8 of ZrS₂(0001), with [010] along [1-100], in 93.7 Å² and 264 atoms; the film is strained by −3.4% and −5.0% in the plane and +3.2% along its normal", "values": {"valence_offset_eV": -0.34, "conduction_offset_eV": 2.16, "work_of_separation_J_per_m2": 0.61, "shortest_distance_across_A": 1.72, "interface_dipole_eV": -0.9, "alignment": "straddling (type I), with the lower conduction edge in ZrS₂ and the higher valence edge in ZrS₂"}, "standard_errors": {}, "definitions": {"valence_offset_eV": "The film's valence edge less the substrate's.", "conduction_offset_eV": "The film's conduction edge less the substrate's.", "work_of_separation_J_per_m2": "The energy to part the interface into two relaxed slabs, with the film still strained.", "shortest_distance_across_A": "The shortest distance between an atom of the substrate and one of the film.", "interface_dipole_eV": "How far joining raises the film's levels against the substrate's, from where a common vacuum level puts them."}, "search": ["the learned potential PET-MAD, with D3's dispersion, relaxed 32 placings, and has a work of separation of 0.79 J/m² for this one", "ZrS₂ ends, before relaxing and in one cell of its face, in S, Zr at 1.4 Å, S at 2.9 Å", "MgGeN₂ ends, before relaxing and in one cell of its face, in MgGeN₂, MgGeN₂ at 1.0 Å, MgGeN₂ at 2.9 Å"], "other_endings": [], "bonding": "shortest distance across 1.72 Å (N–S, the film's atom first); contacts within 1.17 times their covalent radii and 0.7 Å of both atoms' shortest: N–S 1.1 per nm² at 1.72 Å, Ge–S 2.1 per nm² at 2.36–2.46 Å, N–Zr 1.1 per nm² at 2.59 Å, Mg–S 3.2 per nm² at 2.64–2.80 Å", "structure": {"cell_A": [[0.0, 6.37, 0.0], [-14.712, 0.0, 0.0], [0.0, 0.0, 56.0]], "symbols": "S Zr S S Zr S S Zr S S Zr S S Zr S S Zr S S Zr S S Zr S S Zr S S Zr S S Zr S S Zr S S Zr S S Zr S S Zr S S Zr S S Zr S S Zr S S Zr S S Zr S S Zr S S Zr S S Zr S S Zr S S Zr S S Zr S S Zr S S Zr S S Zr S S Zr S S Zr S S Zr S N Mg Ge N N Ge Mg N N Mg Ge N N Ge Mg N N Mg Ge N N Ge Mg N N Mg Ge N N Ge Mg N N Mg Ge N N Ge Mg N N Mg Ge N N Ge Mg N N Mg Ge N N Ge Mg N N Mg Ge N N Ge Mg N N Mg Ge N N Ge Mg N N Mg Ge N N Ge Mg N N Mg Ge N N Ge Mg N N Mg Ge N N Ge Mg N N Mg Ge N N Ge Mg N N Mg Ge N N Ge Mg N N Mg Ge N N Ge Mg N N Mg Ge N N Ge Mg N N Mg Ge N N Ge Mg N N Mg Ge N N Ge Mg N N Mg Ge N N Ge Mg N N Mg Ge N N Ge Mg N N Mg Ge N N Ge Mg N", "substrate_atoms": 96, "positions_from_the_learned_potential_A": [[-9.2, 1.05, 7.56], [-11.04, 6.36, 9.0], [-11.03, 2.12, 10.43], [-9.19, 1.06, 13.36], [-11.03, -0.0, 14.8], [-11.03, 2.12, 16.24], [-9.19, 1.06, 19.21], [-11.03, -0.0, 20.65], [-11.03, 2.12, 22.09], [-9.2, 1.06, 24.79], [-11.01, 0.07, 26.27], [-10.92, 2.14, 27.75], [-11.03, 4.24, 7.56], [-12.88, 3.17, 9.0], [-12.87, 5.3, 10.43], [-11.03, 4.25, 13.36], [-12.87, 3.19, 14.8], [-12.87, 5.31, 16.24], [-11.03, 4.25, 19.21], [-12.87, 3.19, 20.65], [-12.87, 5.31, 22.09], [-11.1, 4.28, 24.87], [-12.77, 3.28, 26.41], [-12.68, 5.33, 27.88], [-5.52, 1.05, 7.56], [-7.36, 6.36, 9.0], [-7.36, 2.12, 10.43], [-5.52, 1.06, 13.36], [-7.36, -0.0, 14.8], [-7.36, 2.12, 16.24], [-5.52, 1.06, 19.21], [-7.36, -0.0, 20.65], [-7.36, 2.12, 22.09], [-5.33, 1.07, 25.01], [-7.36, 0.04, 26.2], [-7.46, 2.1, 27.71], [-7.36, 4.24, 7.56], [-9.2, 3.17, 9.0], [-9.19, 5.3, 10.43], [-7.36, 4.25, 13.36], [-9.19, 3.19, 14.8], [-9.19, 5.31, 16.24], [-7.36, 4.25, 19.21], [-9.19, 3.19, 20.65], [-9.19, 5.31, 22.09], [-7.3, 4.25, 24.83], [-9.2, 3.18, 26.21], [-9.16, 5.34, 27.71], [-1.84, 1.05, 7.56], [-3.68, 6.36, 9.0], [-3.68, 2.12, 10.43], [-1.84, 1.06, 13.36], [-3.68, -0.0, 14.8], [-3.68, 2.12, 16.24], [-1.84, 1.06, 19.21], [-3.68, -0.0, 20.65], [-3.68, 2.12, 22.09], [-1.82, 1.34, 25.73], [-3.72, 6.28, 26.53], [-4.16, 2.05, 28.28], [-3.68, 4.24, 7.56], [-5.52, 3.17, 9.0], [-5.52, 5.3, 10.43], [-3.68, 4.25, 13.36], [-5.52, 3.19, 14.8], [-5.52, 5.31, 16.24], [-3.68, 4.25, 19.21], [-5.52, 3.19, 20.65], [-5.52, 5.31, 22.09], [-3.37, 4.1, 25.55], [-5.63, 3.25, 26.36], [-5.64, 5.3, 27.83], [-12.87, 1.05, 7.56], [-0.0, 6.36, 9.0], [-0.0, 2.12, 10.43], [-12.87, 1.06, 13.36], [0.0, 0.0, 14.8], [0.0, 2.12, 16.24], [-12.87, 1.06, 19.21], [0.0, 0.0, 20.65], [0.0, 2.12, 22.09], [-13.03, 1.1, 25.05], [-14.61, 6.37, 26.64], [-14.29, 2.13, 28.35], [-0.0, 4.24, 7.56], [-1.84, 3.17, 9.0], [-1.84, 5.3, 10.43], [0.0, 4.25, 13.36], [-1.84, 3.19, 14.8], [-1.84, 5.31, 16.24], [0.0, 4.25, 19.21], [-1.84, 3.19, 20.65], [-1.84, 5.31, 22.09], [-0.3, 4.18, 25.63], [-1.86, 3.15, 27.73], [-1.84, 5.64, 28.42], [-4.27, 1.36, 48.44], [-6.28, 1.28, 48.38], [-6.15, 4.48, 47.85], [-4.44, 4.4, 48.17], [-6.93, 2.95, 47.45], [-8.78, 2.79, 47.47], [-8.78, 6.15, 47.34], [-6.75, 6.02, 47.17], [-4.29, 2.84, 45.58], [-6.35, 2.92, 45.45], [-6.26, 6.11, 45.34], [-4.45, 6.21, 45.33], [-6.92, 1.23, 44.58], [-8.75, 1.36, 44.55], [-8.79, 4.49, 44.46], [-6.75, 4.62, 44.36], [-4.29, 1.43, 42.73], [-6.34, 1.31, 42.65], [-6.28, 4.53, 42.56], [-4.46, 4.42, 42.5], [-6.91, 3.02, 41.76], [-8.73, 2.91, 41.7], [-8.79, 6.13, 41.61], [-6.74, 6.01, 41.53], [-4.29, 2.83, 39.9], [-6.34, 2.95, 39.81], [-6.28, 6.09, 39.72], [-4.46, 6.21, 39.66], [-6.91, 1.23, 38.93], [-8.73, 1.35, 38.87], [-8.79, 4.49, 38.78], [-6.74, 4.61, 38.7], [-4.29, 1.43, 37.07], [-6.34, 1.31, 36.98], [-6.28, 4.53, 36.89], [-4.46, 4.42, 36.83], [-6.91, 3.02, 36.1], [-8.73, 2.91, 36.04], [-8.79, 6.13, 35.95], [-6.74, 6.01, 35.86], [-4.25, 2.82, 34.23], [-6.3, 2.95, 34.18], [-6.26, 6.08, 34.08], [-4.43, 6.2, 34.0], [-6.89, 1.24, 33.34], [-8.7, 1.33, 33.28], [-8.77, 4.52, 33.2], [-6.7, 4.6, 33.09], [-4.27, 1.44, 31.42], [-6.36, 1.35, 31.39], [-6.31, 4.63, 31.24], [-4.46, 4.44, 31.1], [-6.86, 3.06, 30.5], [-8.58, 2.97, 30.75], [-8.77, 6.15, 30.17], [-6.67, 6.11, 30.34], [-9.17, 1.36, 48.44], [-11.18, 1.28, 48.38], [-11.05, 4.48, 47.85], [-9.34, 4.4, 48.17], [-11.83, 2.95, 47.45], [-13.68, 2.79, 47.47], [-13.68, 6.15, 47.34], [-11.66, 6.02, 47.17], [-9.19, 2.84, 45.58], [-11.25, 2.92, 45.45], [-11.17, 6.11, 45.34], [-9.35, 6.21, 45.33], [-11.82, 1.23, 44.58], [-13.65, 1.36, 44.55], [-13.7, 4.49, 44.46], [-11.65, 4.62, 44.36], [-9.19, 1.43, 42.73], [-11.25, 1.31, 42.65], [-11.18, 4.53, 42.56], [-9.36, 4.42, 42.5], [-11.82, 3.02, 41.76], [-13.64, 2.91, 41.7], [-13.7, 6.13, 41.61], [-11.64, 6.01, 41.53], [-9.19, 2.83, 39.9], [-11.25, 2.95, 39.81], [-11.18, 6.09, 39.72], [-9.36, 6.21, 39.66], [-11.82, 1.23, 38.93], [-13.64, 1.35, 38.87], [-13.7, 4.49, 38.78], [-11.64, 4.61, 38.7], [-9.19, 1.43, 37.07], [-11.25, 1.31, 36.98], [-11.18, 4.53, 36.89], [-9.36, 4.42, 36.83], [-11.82, 3.02, 36.1], [-13.64, 2.91, 36.04], [-13.7, 6.13, 35.95], [-11.64, 6.01, 35.86], [-9.21, 2.82, 34.25], [-11.26, 2.95, 34.15], [-11.21, 6.09, 34.06], [-9.38, 6.22, 34.03], [-11.83, 1.24, 33.29], [-13.65, 1.34, 33.21], [-13.71, 4.49, 33.07], [-11.66, 4.61, 33.08], [-9.14, 1.42, 31.45], [-11.17, 1.37, 31.35], [-11.19, 4.63, 31.24], [-9.33, 4.48, 31.22], [-11.81, 3.07, 30.56], [-13.56, 2.93, 30.53], [-13.44, 6.2, 30.22], [-11.46, 6.12, 30.34], [-14.08, 1.36, 48.44], [-1.38, 1.28, 48.38], [-1.24, 4.48, 47.85], [-14.25, 4.4, 48.17], [-2.02, 2.95, 47.45], [-3.87, 2.79, 47.47], [-3.88, 6.15, 47.34], [-1.85, 6.02, 47.17], [-14.09, 2.84, 45.58], [-1.45, 2.92, 45.45], [-1.36, 6.11, 45.34], [-14.25, 6.21, 45.33], [-2.02, 1.23, 44.58], [-3.84, 1.36, 44.55], [-3.89, 4.49, 44.46], [-1.84, 4.62, 44.36], [-14.1, 1.43, 42.73], [-1.44, 1.31, 42.65], [-1.38, 4.53, 42.56], [-14.27, 4.42, 42.5], [-2.01, 3.02, 41.76], [-3.83, 2.91, 41.7], [-3.89, 6.13, 41.61], [-1.84, 6.01, 41.53], [-14.1, 2.83, 39.9], [-1.44, 2.95, 39.81], [-1.38, 6.09, 39.72], [-14.27, 6.21, 39.66], [-2.01, 1.23, 38.93], [-3.83, 1.35, 38.87], [-3.89, 4.49, 38.78], [-1.84, 4.61, 38.7], [-14.1, 1.43, 37.07], [-1.44, 1.31, 36.98], [-1.38, 4.53, 36.89], [-14.27, 4.42, 36.83], [-2.01, 3.02, 36.1], [-3.83, 2.91, 36.04], [-3.89, 6.13, 35.95], [-1.84, 6.01, 35.86], [-14.13, 2.82, 34.23], [-1.46, 2.94, 34.12], [-1.38, 6.07, 34.02], [-14.28, 6.18, 33.99], [-1.98, 1.21, 33.19], [-3.8, 1.33, 33.22], [-3.92, 4.5, 33.08], [-1.86, 4.59, 32.92], [-14.18, 1.43, 31.4], [-1.52, 1.32, 31.16], [-1.45, 4.55, 31.1], [-14.33, 4.51, 31.0], [-2.05, 3.07, 30.1], [-3.87, 2.9, 30.44], [-4.41, 6.2, 30.06], [-2.08, 6.01, 30.05]], "relaxed_positions_A": [[-9.2, 1.05, 7.56], [-11.04, 6.36, 9.0], [-11.03, 2.12, 10.43], [-9.19, 1.06, 13.36], [-11.03, 0.0, 14.8], [-11.03, 2.12, 16.24], [-9.19, 1.06, 19.21], [-11.03, 0.0, 20.65], [-11.03, 2.12, 22.09], [-9.21, 1.02, 24.86], [-11.08, 0.04, 26.32], [-10.92, 2.09, 27.8], [-11.03, 4.24, 7.56], [-12.88, 3.17, 9.0], [-12.87, 5.3, 10.43], [-11.03, 4.25, 13.36], [-12.87, 3.19, 14.8], [-12.87, 5.31, 16.24], [-11.03, 4.25, 19.21], [-12.87, 3.19, 20.65], [-12.87, 5.31, 22.09], [-11.11, 4.24, 24.94], [-12.84, 3.22, 26.47], [-12.71, 5.29, 27.93], [-5.52, 1.05, 7.56], [-7.36, 6.36, 9.0], [-7.36, 2.12, 10.43], [-5.52, 1.06, 13.36], [-7.36, 0.0, 14.8], [-7.36, 2.12, 16.24], [-5.52, 1.06, 19.21], [-7.36, 0.0, 20.65], [-7.36, 2.12, 22.09], [-5.3, 1.05, 25.09], [-7.3, 0.02, 26.25], [-7.47, 2.05, 27.75], [-7.36, 4.24, 7.56], [-9.2, 3.17, 9.0], [-9.19, 5.3, 10.43], [-7.36, 4.25, 13.36], [-9.19, 3.19, 14.8], [-9.19, 5.31, 16.24], [-7.36, 4.25, 19.21], [-9.19, 3.19, 20.65], [-9.19, 5.31, 22.09], [-7.31, 4.22, 24.89], [-9.21, 3.16, 26.28], [-9.17, 5.3, 27.74], [-1.84, 1.05, 7.56], [-3.68, 6.36, 9.0], [-3.68, 2.12, 10.43], [-1.84, 1.06, 13.36], [-3.68, 0.0, 14.8], [-3.68, 2.12, 16.24], [-1.84, 1.06, 19.21], [-3.68, 0.0, 20.65], [-3.68, 2.12, 22.09], [-1.82, 1.32, 25.67], [-3.57, 6.23, 26.69], [-4.11, 2.09, 28.3], [-3.68, 4.24, 7.56], [-5.52, 3.17, 9.0], [-5.52, 5.3, 10.43], [-3.68, 4.25, 13.36], [-5.52, 3.19, 14.8], [-5.52, 5.31, 16.24], [-3.68, 4.25, 19.21], [-5.52, 3.19, 20.65], [-5.52, 5.31, 22.09], [-3.43, 4.09, 25.51], [-5.58, 3.22, 26.42], [-5.66, 5.28, 27.87], [-12.87, 1.05, 7.56], [-0.0, 6.36, 9.0], [-0.0, 2.12, 10.43], [-12.87, 1.06, 13.36], [0.0, 0.0, 14.8], [0.0, 2.12, 16.24], [-12.87, 1.06, 19.21], [0.0, 0.0, 20.65], [0.0, 2.12, 22.09], [-13.09, 1.05, 25.14], [-14.79, 6.27, 26.77], [-14.33, 2.15, 28.37], [-0.0, 4.24, 7.56], [-1.84, 3.17, 9.0], [-1.84, 5.3, 10.43], [0.0, 4.25, 13.36], [-1.84, 3.19, 14.8], [-1.84, 5.31, 16.24], [0.0, 4.25, 19.21], [-1.84, 3.19, 20.65], [-1.84, 5.31, 22.09], [-0.24, 4.14, 25.55], [-1.85, 3.28, 27.61], [-1.87, 5.63, 28.52], [-4.26, 1.37, 48.51], [-6.27, 1.28, 48.45], [-6.14, 4.48, 47.91], [-4.43, 4.41, 48.24], [-6.92, 2.96, 47.52], [-8.77, 2.79, 47.54], [-8.77, 6.16, 47.4], [-6.75, 6.02, 47.24], [-4.28, 2.84, 45.65], [-6.34, 2.92, 45.51], [-6.25, 6.12, 45.41], [-4.44, 6.21, 45.4], [-6.91, 1.24, 44.64], [-8.74, 1.37, 44.61], [-8.79, 4.49, 44.52], [-6.74, 4.62, 44.43], [-4.28, 1.44, 42.8], [-6.34, 1.31, 42.71], [-6.27, 4.54, 42.62], [-4.45, 4.42, 42.56], [-6.91, 3.03, 41.83], [-8.72, 2.91, 41.77], [-8.79, 6.14, 41.68], [-6.73, 6.02, 41.6], [-4.28, 2.83, 39.97], [-6.33, 2.95, 39.88], [-6.27, 6.1, 39.79], [-4.45, 6.22, 39.73], [-6.91, 1.24, 39.0], [-8.72, 1.36, 38.94], [-8.79, 4.5, 38.85], [-6.73, 4.62, 38.76], [-4.28, 1.44, 37.13], [-6.34, 1.31, 37.05], [-6.27, 4.54, 36.96], [-4.45, 4.42, 36.9], [-6.91, 3.03, 36.17], [-8.72, 2.91, 36.11], [-8.79, 6.14, 36.02], [-6.73, 6.02, 35.93], [-4.26, 2.83, 34.3], [-6.31, 2.96, 34.24], [-6.26, 6.09, 34.14], [-4.43, 6.21, 34.06], [-6.88, 1.25, 33.39], [-8.7, 1.34, 33.33], [-8.77, 4.53, 33.24], [-6.7, 4.6, 33.14], [-4.27, 1.46, 31.49], [-6.35, 1.36, 31.44], [-6.3, 4.64, 31.29], [-4.44, 4.45, 31.16], [-6.85, 3.07, 30.55], [-8.58, 2.97, 30.79], [-8.74, 6.15, 30.21], [-6.64, 6.12, 30.37], [-9.17, 1.37, 48.51], [-11.18, 1.28, 48.45], [-11.04, 4.48, 47.91], [-9.33, 4.41, 48.24], [-11.82, 2.96, 47.52], [-13.67, 2.79, 47.54], [-13.68, 6.16, 47.4], [-11.65, 6.02, 47.24], [-9.18, 2.84, 45.65], [-11.25, 2.92, 45.51], [-11.16, 6.12, 45.41], [-9.34, 6.21, 45.4], [-11.82, 1.24, 44.64], [-13.64, 1.37, 44.61], [-13.69, 4.49, 44.52], [-11.64, 4.62, 44.43], [-9.19, 1.44, 42.8], [-11.24, 1.31, 42.71], [-11.18, 4.54, 42.62], [-9.36, 4.42, 42.56], [-11.81, 3.03, 41.83], [-13.63, 2.91, 41.77], [-13.69, 6.14, 41.68], [-11.64, 6.02, 41.6], [-9.19, 2.83, 39.97], [-11.24, 2.95, 39.88], [-11.18, 6.1, 39.79], [-9.36, 6.22, 39.73], [-11.81, 1.24, 39.0], [-13.63, 1.36, 38.94], [-13.69, 4.5, 38.85], [-11.64, 4.62, 38.76], [-9.19, 1.44, 37.13], [-11.24, 1.31, 37.05], [-11.18, 4.54, 36.96], [-9.36, 4.42, 36.9], [-11.81, 3.03, 36.17], [-13.63, 2.91, 36.11], [-13.69, 6.14, 36.02], [-11.64, 6.02, 35.93], [-9.2, 2.83, 34.31], [-11.25, 2.96, 34.21], [-11.2, 6.09, 34.12], [-9.36, 6.22, 34.09], [-11.82, 1.25, 33.34], [-13.64, 1.35, 33.27], [-13.7, 4.5, 33.13], [-11.65, 4.61, 33.13], [-9.14, 1.42, 31.49], [-11.16, 1.37, 31.39], [-11.18, 4.65, 31.28], [-9.33, 4.49, 31.26], [-11.82, 3.07, 30.61], [-13.57, 2.94, 30.58], [-13.46, 6.21, 30.28], [-11.49, 6.12, 30.36], [-14.07, 1.37, 48.51], [-1.37, 1.28, 48.45], [-1.24, 4.48, 47.91], [-14.24, 4.41, 48.24], [-2.01, 2.96, 47.52], [-3.87, 2.79, 47.54], [-3.87, 6.16, 47.4], [-1.84, 6.02, 47.24], [-14.09, 2.84, 45.65], [-1.44, 2.92, 45.51], [-1.35, 6.12, 45.41], [-14.25, 6.21, 45.4], [-2.01, 1.24, 44.64], [-3.83, 1.37, 44.61], [-3.88, 4.49, 44.52], [-1.84, 4.62, 44.43], [-14.09, 1.44, 42.8], [-1.43, 1.31, 42.71], [-1.37, 4.54, 42.62], [-14.26, 4.42, 42.56], [-2.0, 3.03, 41.83], [-3.82, 2.91, 41.77], [-3.88, 6.14, 41.68], [-1.83, 6.02, 41.6], [-14.09, 2.83, 39.97], [-1.43, 2.95, 39.88], [-1.37, 6.1, 39.79], [-14.26, 6.22, 39.73], [-2.0, 1.24, 39.0], [-3.82, 1.36, 38.94], [-3.88, 4.5, 38.85], [-1.83, 4.62, 38.76], [-14.09, 1.44, 37.13], [-1.43, 1.31, 37.05], [-1.37, 4.54, 36.96], [-14.26, 4.42, 36.9], [-2.0, 3.03, 36.17], [-3.82, 2.91, 36.11], [-3.88, 6.14, 36.02], [-1.83, 6.02, 35.93], [-14.12, 2.83, 34.29], [-1.45, 2.94, 34.19], [-1.37, 6.08, 34.09], [-14.26, 6.19, 34.05], [-1.98, 1.22, 33.26], [-3.8, 1.35, 33.28], [-3.91, 4.5, 33.15], [-1.85, 4.6, 33.01], [-14.18, 1.45, 31.46], [-1.51, 1.34, 31.23], [-1.44, 4.56, 31.18], [-14.32, 4.52, 31.08], [-2.02, 3.09, 30.19], [-3.83, 2.92, 30.5], [-4.34, 6.22, 30.16], [-2.07, 6.03, 30.17]], "largest_force_eV_per_A": 0.067}, "run_times": ["structure search with the learned potential PET-MAD and D3 (264 atoms): 601 s on 16 vCPUs (AMD EPYC).", "r²SCAN+rVV10 potentials and edges of a bulk crystal in our DFT code, 2 runs (3 to 16 atoms): 9 to 11 s each on 16 vCPUs (AMD EPYC, Intel Xeon).", "HSE06 band edges of a bulk crystal in our DFT code, 2 runs (3 to 16 atoms): 8 to 14 s each on 16 vCPUs (AMD EPYC).", "r²SCAN+rVV10 relaxation of a slab in our DFT code, 3 runs (96 to 264 atoms): 112 to 3,116 s each on 16 vCPUs (Intel Xeon).", "r²SCAN+rVV10 single point of a slab in our DFT code, 3 runs (96 to 264 atoms): 81 to 637 s each on 16 vCPUs (Intel Xeon)."]}